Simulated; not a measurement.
{"series": "Adsorption of the dimethylaminosilanes on bare monoclinic ZrO₂(-111)", "what_changes": "the number of amino groups", "about": "These values are gathered from the members' own records, and the series may have further members that aren't given here. A pair of members is compared in the methods that have both. The methods disagree on it if two put it in opposite orders, each by more than any stated margin, and it's otherwise too close to tell if one is within that margin. Signs are counted likewise. A percentage is null where the mean size is within the margin. Agreement between methods doesn't show that they're right.", "quantities": [{"quantity": "adsorption energy, in eV", "methods_and_checks": ["Plane-wave PAW DFT, with one adsorbate in a periodic slab's cell. A learned potential proposed the poses, r²SCAN+rVV10 relaxed the best, and the other functionals took its lowest structure, which they relaxed again on metals and left as it was elsewhere, so another form may be lower in them. Each value is for the lowest structure found in which the adsorbate stays whole, counted from the clean slab and the free adsorbate, and is negative for binding. A member that reacted in every start, or in effect in its lowest structure, is missing. Reactions weren't searched for and no barrier was calculated, so a member with no remark on a lower product may be only metastable too. Members can also differ in their cell, as each one's coverage shows, and unlike surfaces in their slab's thickness and in how fully they're ended."], "members": [{"member": "SiH4", "note": "0.8 per nm²; Si bonded to the surface's O at 1.73 Å; the search also met a lower product of a reaction, at -0.81 eV in r²SCAN+rVV10; its class is unchecked against measurements", "r²SCAN+rVV10": -0.7, "rev-vdW-DF2": -0.44, "RPBE-D3": -0.3, "HSE06-D3": -0.88, "ωB97M-V": -0.71}, {"member": "SiH3(NMe2)", "note": "0.8 per nm²; Si bonded to the surface's O at 1.68 Å; its class is unchecked against measurements", "r²SCAN+rVV10": -1.72, "rev-vdW-DF2": -1.36, "RPBE-D3": -1.24, "HSE06-D3": -1.89, "ωB97M-V": -1.81}, {"member": "SiH2(NMe2)2", "note": "0.8 per nm²; N bonded to the surface's Zr at 2.42 Å; its class is unchecked against measurements", "r²SCAN+rVV10": -2.21, "rev-vdW-DF2": -1.81, "RPBE-D3": -1.74, "HSE06-D3": -2.48, "ωB97M-V": -2.36}, {"member": "SiH(NMe2)3", "note": "0.8 per nm²; N bonded to the surface's Zr at 2.27 Å; its class is unchecked against measurements", "r²SCAN+rVV10": -1.88, "rev-vdW-DF2": -1.47, "RPBE-D3": -1.41, "HSE06-D3": -2.12, "ωB97M-V": -2.07}], "agreement": {"margin": 0.05, "all methods": {"on_each_member's_sign": {"agree": 4, "disagree": 0}, "on_each_pair's_order": {"agree": 6, "disagree": 0}}, "rev-vdW-DF2 against r²SCAN+rVV10": {"on_each_member's_sign": {"agree": 4, "disagree": 0}, "on_each_pair's_order": {"agree": 6, "disagree": 0}, "mean_difference": 0.357, "mean_absolute_difference_as_percent_of_the_mean_size": 22.0, "mean_absolute_difference_in_changes_between_members_as_percent_of_their_mean_size": 10.4}, "RPBE-D3 against r²SCAN+rVV10": {"on_each_member's_sign": {"agree": 4, "disagree": 0}, "on_each_pair's_order": {"agree": 6, "disagree": 0}, "mean_difference": 0.455, "mean_absolute_difference_as_percent_of_the_mean_size": 28.0, "mean_absolute_difference_in_changes_between_members_as_percent_of_their_mean_size": 5.1}, "HSE06-D3 against r²SCAN+rVV10": {"on_each_member's_sign": {"agree": 4, "disagree": 0}, "on_each_pair's_order": {"agree": 6, "disagree": 0}, "mean_difference": -0.215, "mean_absolute_difference_as_percent_of_the_mean_size": 13.2, "mean_absolute_difference_in_changes_between_members_as_percent_of_their_mean_size": 7.7}, "ωB97M-V against r²SCAN+rVV10": {"on_each_member's_sign": {"agree": 4, "disagree": 0}, "on_each_pair's_order": {"agree": 6, "disagree": 0}, "mean_difference": -0.11, "mean_absolute_difference_as_percent_of_the_mean_size": 6.8, "mean_absolute_difference_in_changes_between_members_as_percent_of_their_mean_size": 12.8}}}]}